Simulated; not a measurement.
{"formula": "Mg7Al10", "space_group": "R-3m", "property": "Bader charges", "method": {"name": "r²SCAN, with Bader's analysis of the density", "program": "our DFT code", "known_error": "In our tests on over 100 crystals, our DFT code's and VASP's mean charges of an element differed by 0.01 e in the median, and by about 0.3 e at most, in perchlorates, where our DFT code's match a calculation with all the electrons."}, "notes": ["Sites are numbered by element in the order of the structure's list, and are given only where an element's atoms differ by 0.05 e or more.", "A Bader charge is not an oxidation state: in a salt it's usually smaller, and in an alloy it also counts how the atoms share the space.", "Our own script averages the atoms' charges, and gives any maximum of the density on a bond between two like atoms of a non-metal or metalloid to those atoms.", "Electrons between the atoms, as in an electride, count as an atom's unless the density has a maximum there."], "structure": {"cell": {"a": 5.29, "c": 42.405}, "sites": [["Mg", "3a", 0, 0, 0], ["Mg", "6c", 0, 0, 0.139], ["Mg", "6c", 0, 0, 0.3753], ["Mg", "6c", 0, 0, 0.4476], ["Al", "6c", 0, 0, 0.2056], ["Al", "6c", 0, 0, 0.311], ["Al", "18h", 0.1643, 0.8357, 0.9251]], "relaxed_in": "r²SCAN", "starting_structure": "a guess, made by putting other elements into another crystal's structure, and relaxing or resizing it with learned potentials"}, "values": {"mean_charges_e": {"Mg": 1.44, "Al": -1.01}, "charges_of_unlike_sites_e": {"Mg1": 1.41, "Mg2": 1.4, "Mg3": 1.52, "Mg4": 1.4, "Al1": -1.64, "Al2": -1.09, "Al3": -0.77}, "mean_basin_volumes_Å3": {"Mg": 8.7, "Al": 28.1}}, "ground_state": {"method": "r²SCAN", "program": "our DFT code", "energy_above_hull_meV_per_atom": 85, "magnetic_order": "none"}, "run_times": {"this_property": ["Our DFT code, r²SCAN single point with Bader charges (17 atoms, 338 k-points): 16 s on 16 vCPUs (AMD EPYC)."]}}